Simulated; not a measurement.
{"property": "nucleation of a metal on a surface: a small cluster, flat against heaped", "metal": "Cu", "atoms": 6, "substrate": "graphene", "series": ["Cu clusters on graphene, by the number of atoms", "Clusters of 6 atoms on graphene, by the metal", "Clusters of 6 Cu atoms, by the substrate"], "slab": "It's one free-standing layer. Its cell has 50 atoms.", "method": "Plane-wave PAW DFT, with a dipole correction, a 4×4 k-mesh and 0.05 eV of Gaussian smearing, from which the energies are extrapolated to none. r²SCAN+rVV10 (cutoff 450 eV) chose the structures. PBEsol (420 eV) and rev-vdW-DF2 (420 eV) relaxed those again wherever they give a value, with no wider search. Each of these has its own lattice constant. In the DFT code each final energy had a search for lower electronic states with collinear spins, which doesn't try every magnetic order. There is no spin–orbit, zero-point or thermal term, and no vibrations were calculated. The free atom is in each method's lowest state, which needn't be the real atom's.", "search": "The learned potentials PET-MAD-S v1.6.0 and PET-OMat-S v1.0.0 (with D3) and a third one relaxed 490 random, grown and altered starts, and any that split or came within 4.3 Å of its periodic image was dropped. r²SCAN+rVV10 at 450 eV on a 2×2 k-mesh shifted off Γ began to relax 20 of their low structures, and went on with 8, of which 3 had the full settings. A potential also chose some of the relaxations' steps, but every structure here ends on DFT's own forces (at most 0.06 eV/Å, or 0.08 in the other relaxed methods).", "definitions": "A cluster is heaped if an atom sits on top of others, or stands over 1.2 Å above one and clearly further from the slab, so an upright one counts. Any other is called flat, and can be tilted, puckered or even three-dimensional. Either may be a saddle. One under which a bond of the slab has parted counts apart, as reacted. Reactions, alloying and defects weren't searched for. But for their difference, the energies are of the lower of flat and heaped, and a positive binding is a gain.", "known_errors": "This method missed our own marks against measurements. In r²SCAN+rVV10, dimers' binding on metals had a median error of 47% (0.09 eV; always guessing the measured median gives 34%), too strong in 6 of 14, with the right sign in 10 of 11 changes over 0.1 eV. Lone atoms' binding, nearly all on metals, had a median error of 26% (0.53 eV; always guessing the measured median gives 15%), too strong in 21 of 26, with the right sign in 48 of 62 changes over 0.1 eV. Whether the flat cluster of six is the lower gave the observed wetting in 50 of 59 pairs, and wrongly said 'wets' in 9 and 'does not wet' in 0, while guessing that metals alone are wetted gets 50. No nitride, silica or passivated face was among these. A search of twice the effort from another seed, on 25 random pairs of this sort, ended over 0.1 eV lower for 8 of 129 structures and as much higher for 1 (by at most 1.2 eV, or 11% of that one's binding against free atoms). It found 6 forms that the first hadn't, and missed 3. With a denser mesh (and a metal one layer thicker) or a wider sheet, the binding per atom of 12 clusters of four against free atoms moved by at most 0.09 eV (2%). Heaped less flat moved by at most 0.11 eV (10% of its mean size), but for one case whose new search missed the lowest heap, by 2.0 eV.", "note": "Its flat form's atoms differ in height by 1.2 Å, so that form isn't a level layer.", "energies_eV": {"heaped less flat, for the whole cluster (positive if flat is lower)": {"r²SCAN+rVV10": -0.19, "PBEsol": -0.33, "rev-vdW-DF2": -0.16}, "binding per atom, against lone adatoms": {"r²SCAN+rVV10": 1.67, "PBEsol": 1.75, "rev-vdW-DF2": 1.62}, "binding of the last atom, against a lone adatom": {"r²SCAN+rVV10": 2.37, "PBEsol": 2.39, "rev-vdW-DF2": 2.19}, "energy per atom over the bulk metal": {"r²SCAN+rVV10": 1.84, "PBEsol": 1.77, "rev-vdW-DF2": 1.58}, "binding per atom, against free atoms": {"r²SCAN+rVV10": 2.3, "PBEsol": 2.3, "rev-vdW-DF2": 2.02}, "binding against two clusters, of 4 and 2 atoms": {"r²SCAN+rVV10": 2.38, "PBEsol": 2.29, "rev-vdW-DF2": 1.96}, "binding against two clusters, of 3 and 3 atoms": {"r²SCAN+rVV10": 2.62, "PBEsol": 2.53, "rev-vdW-DF2": 2.45}}, "agreement_on_the_sign": {"heaped less flat, for the whole cluster (positive if flat is lower)": "all 3 methods agree", "binding per atom, against lone adatoms": "all 3 methods agree"}, "changes_of_form": ["Of the flat structures that r²SCAN+rVV10 followed, 4 became heaped. So the one that is given may be barely stable, or a saddle."], "structures_in_r²SCAN+rVV10": {"surface_cell_ang": [[12.27, 0.0], [6.14, 10.63]], "flat": {"shape": "three-dimensional", "raised_atoms": 0, "distances_between_neighbours_ang": [2.33, 2.33, 2.33, 2.33, 2.34, 2.34, 2.36, 2.37, 2.38], "each_atom's_nearest_in_the_slab_ang": ["C 3.43", "C 3.41", "C 3.41", "C 2.20, C 2.34", "C 2.17, C 2.49", "C 2.18, C 2.49"], "heights_over_the_clean_slab's_highest_atom_but_H_ang": [3.28, 3.26, 3.27, 2.12, 2.14, 2.14], "largest_move_of_a_slab_atom_but_H_ang": 0.15, "bader_charge_e": 0.3, "atoms'_Hirshfeld_moments_muB": [0.0, 0.0, 0.0, 0.0, 0.0, 0.0], "moment_of_the_cell_muB": 0.0, "work_function_eV": 4.78, "binding_within_the_cluster_lifted_off_and_frozen_eV": 11.81, "binding_of_that_frozen_cluster_to_the_slab_eV": 1.78, "distance_to_its_periodic_image_ang": 8.2, "atoms_from_its_middle_ang": ["Cu 0.01 1.37 0.58", "Cu 1.19 -0.70 0.56", "Cu -1.18 -0.67 0.57", "Cu -2.01 1.18 -0.58", "Cu -0.03 -2.36 -0.56", "Cu 2.03 1.18 -0.56"], "nearest_slab_atoms_ang": ["C -0.15 -2.75 -2.70", "C 2.31 1.50 -2.70", "C -2.60 1.50 -2.68", "C -1.37 0.79 -2.80", "C -0.15 -1.33 -2.83", "C 1.08 0.79 -2.83", "C 3.54 0.78 -2.68", "C 1.09 -3.47 -2.68", "C -1.38 -3.47 -2.68", "C 2.31 2.92 -2.68", "C -2.60 2.92 -2.67", "C -3.83 0.78 -2.67", "C -0.14 1.50 -2.84", "C -1.38 -0.63 -2.84", "C 1.08 -0.63 -2.86", "C 3.54 -0.63 -2.72", "C 2.31 -2.75 -2.73", "C -1.37 3.63 -2.71", "C -3.83 -0.63 -2.71", "C -0.14 2.92 -2.77", "C 2.31 -1.34 -2.78", "C -2.60 -2.76 -2.72", "C -2.60 -1.34 -2.77"]}, "heaped": {"shape": "three-dimensional", "raised_atoms": 4, "distances_between_neighbours_ang": [2.32, 2.32, 2.32, 2.34, 2.35, 2.38, 2.39, 2.4, 2.41, 2.42, 2.52, 2.54], "each_atom's_nearest_in_the_slab_ang": ["C 4.12", "C 3.94", "C 3.65", "C 2.18, C 2.41", "C 3.65", "C 2.12, C 2.19"], "heights_over_the_clean_slab's_highest_atom_but_H_ang": [4.19, 3.89, 3.56, 2.18, 3.53, 2.1], "largest_move_of_a_slab_atom_but_H_ang": 0.09, "bader_charge_e": 0.26, "atoms'_Hirshfeld_moments_muB": [0.0, 0.0, 0.0, 0.0, 0.0, 0.0], "moment_of_the_cell_muB": 0.0, "work_function_eV": 4.28, "binding_within_the_cluster_lifted_off_and_frozen_eV": 12.24, "binding_of_that_frozen_cluster_to_the_slab_eV": 1.54, "distance_to_its_periodic_image_ang": 8.5, "atoms_from_its_middle_ang": ["Cu 1.34 -0.72 0.95", "Cu -1.05 0.08 0.65", "Cu 0.86 1.49 0.32", "Cu -1.10 1.65 -1.06", "Cu -0.45 -2.13 0.29", "Cu 0.39 -0.38 -1.14"], "nearest_slab_atoms_ang": ["C -0.12 -0.12 -3.18", "C -1.34 2.02 -3.20", "C 1.12 -0.83 -3.16", "C -0.11 1.32 -3.23", "C -2.58 1.30 -3.21", "C -1.35 -0.83 -3.27", "C -1.34 3.44 -3.21", "C 2.35 -0.11 -3.22", "C 1.11 -2.25 -3.20", "C 1.12 2.02 -3.28", "C -2.57 -0.12 -3.27", "C -1.35 -2.24 -3.29", "C 2.35 1.31 -3.28", "C -0.11 -2.95 -3.25"]}}, "lone_adatom": {"binding_against_the_free_atom_eV": {"r²SCAN+rVV10": 0.62, "PBEsol": 0.55, "rev-vdW-DF2": 0.4}, "in_r²SCAN+rVV10": {"each_atom's_nearest_in_the_slab_ang": ["C 2.16, C 2.17"], "heights_over_the_clean_slab's_highest_atom_but_H_ang": [2.12], "largest_move_of_a_slab_atom_but_H_ang": 0.08, "bader_charge_e": 0.12, "atoms'_Hirshfeld_moments_muB": [0.8], "moment_of_the_cell_muB": 1.0, "work_function_eV": 4.33}}, "free_atom's_unpaired_electrons": {"r²SCAN+rVV10": 1.0, "PBEsol": 1.0, "rev-vdW-DF2": 1.0}, "bulk_metal_cohesive_energy_eV": {"r²SCAN+rVV10": 4.14, "PBEsol": 4.08, "rev-vdW-DF2": 3.6}, "clean_slab_in_r²SCAN+rVV10": {"work_function_eV": 4.27}, "other_runs": "Those of the lone adatom, the clean slab and the other references are in this pair's record of two atoms, and each smaller cluster's in its own.", "run_times": ["relaxations with a learned potential, and not DFT, 5 runs (56 atoms): 1 to 26 s each on one shared H100.", "search for a cluster's structures on the learned potential PET-MAD-S v1.6.0 (56 atoms): 344 s on 8 vCPUs (AMD EPYC).", "search for a cluster's structures on the learned potential PET-OMat-S v1.0.0 (56 atoms): 380 s on 8 vCPUs (AMD EPYC).", "r²SCAN+rVV10 points of a first look at a cluster, in the DFT code, 8 runs (56 atoms): 66 to 87 s each on 8 vCPUs (AMD EPYC).", "r²SCAN+rVV10 points of a first look at a cluster (first steps chosen on PET-OMat-S v1.0.0, corrected to them), in the DFT code, 6 runs (56 atoms): 65 to 131 s each on 8 vCPUs (AMD EPYC).", "r²SCAN+rVV10 points of a first look at a cluster (first steps chosen on PET-MAD-S v1.6.0, corrected to them), in the DFT code, 6 runs (56 atoms): 86 to 102 s each on 8 vCPUs (AMD EPYC, Intel Xeon).", "r²SCAN+rVV10 points that relax a cluster (first steps chosen on PET-OMat-S v1.0.0, corrected to them), in the DFT code, 3 runs (56 atoms): 93 to 136 s each on 8 vCPUs (AMD EPYC, Intel Xeon).", "r²SCAN+rVV10 points that relax a cluster, in the DFT code, 4 runs (56 atoms): 56 to 94 s each on 8 vCPUs (AMD EPYC, Intel Xeon).", "r²SCAN+rVV10 points that relax a cluster (first steps chosen on PET-MAD-S v1.6.0, corrected to them), in the DFT code (56 atoms): 170 s on 8 vCPUs (Intel Xeon).", "r²SCAN+rVV10 points that relax a cluster, with the search for lower states, in the DFT code, 3 runs (56 atoms): 308 to 444 s each on 16 vCPUs (AMD EPYC).", "PBEsol points that relax a cluster, with the search for lower states, in the DFT code, 2 runs (56 atoms): 146 to 187 s each on 16 vCPUs (AMD EPYC).", "rev-vdW-DF2 points that relax a cluster, with the search for lower states, in the DFT code, 2 runs (56 atoms): 133 to 216 s each on 16 vCPUs (AMD EPYC).", "r²SCAN+rVV10 single points of a cluster lifted off its slab, with the search for lower states, in the DFT code, 2 runs (6 atoms): 52 to 163 s each on 8 vCPUs (AMD EPYC)."]}